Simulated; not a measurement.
{"series": "Diffusion of Ti along interfaces of Rh (fcc)", "what_changes": "the liner or cap", "about": "These values are gathered from the members' own records, and the series may have further members that aren't given here. A pair of members is compared in the methods that have both. The methods disagree on it if two put it in opposite orders, each by more than any stated margin, and it's otherwise too close to tell if one is within that margin. Signs are counted likewise. A percentage is null where the mean size is within the margin. Agreement between methods doesn't show that they're right.", "quantities": [{"quantity": "activation energy in the easiest direction, in eV", "methods_and_checks": ["r²SCAN forms and saddles in the DFT code, from a learned potential's search, with the other methods as single points on those structures, scaled to their own lattices. They're at 0 K, with one defect in a small periodic cell. Each activation energy counts from the lowest state in its own cell, so an interface that binds the mover can have a higher one than the crystal and still carry more. H, B, C, N and O were made to travel only as interstitials. Guests weren't tried inside the liner or cap. This sort missed its lab check, of activation energies along wires' interfaces. Differences between liners or caps were off by 0.39 eV, or 128% of their measured size. Real liners and caps are often amorphous, and ours are crystals."], "members": [{"member": "coincidence interface of Rh(111) with N-terminated TiN(111)", "r²SCAN": 2.37, "PBEsol": 2.98, "RPBE": 2.11}, {"member": "coincidence interface of Rh(111) with Si-terminated 3C-SiC(111)", "r²SCAN": 3.2, "PBEsol": 3.46, "RPBE": 2.97}, {"member": "coincidence interface of Rh(111) with Ta-terminated WC-type TaN(0001)", "r²SCAN": 3.07, "PBEsol": 3.34, "RPBE": 2.84}, {"member": "coincidence interface of Rh(111) with Ti-terminated TiN(111)", "note": "For Ti in place of Rh, with one Rh vacancy, at the interface: the host can rebuild around it into a structure that is 0.62 eV lower in r²SCAN, at the relaxations' settings. That was set aside, so its forms here are only metastable, and a route through rebuilt ones might have a lower top.", "r²SCAN": 3.33, "PBEsol": 3.54, "RPBE": 3.07}, {"member": "coincidence interface of Rh(111) with β-Si3N4(0001)", "r²SCAN": 2.8, "PBEsol": 2.74, "RPBE": 2.61}], "agreement": {"margin": 0.05, "all methods": {"on_each_member's_sign": {"agree": 5, "disagree": 0}, "on_each_pair's_order": {"agree": 9, "disagree": 1}}, "PBEsol against r²SCAN": {"on_each_member's_sign": {"agree": 5, "disagree": 0}, "on_each_pair's_order": {"agree": 9, "disagree": 1}, "mean_difference": 0.258, "mean_absolute_difference_as_percent_of_the_mean_size": 9.5, "mean_absolute_difference_in_changes_between_members_as_percent_of_their_mean_size": 60.3}, "RPBE against r²SCAN": {"on_each_member's_sign": {"agree": 5, "disagree": 0}, "on_each_pair's_order": {"agree": 10, "disagree": 0}, "mean_difference": -0.234, "mean_absolute_difference_as_percent_of_the_mean_size": 7.9, "mean_absolute_difference_in_changes_between_members_as_percent_of_their_mean_size": 7.3}}}, {"quantity": "segregation energy of the lowest state, in eV (negative where it's bound)", "methods_and_checks": ["r²SCAN forms and saddles in the DFT code, from a learned potential's search, with the other methods as single points on those structures, scaled to their own lattices. They're at 0 K, with one defect in a small periodic cell. Each activation energy counts from the lowest state in its own cell, so an interface that binds the mover can have a higher one than the crystal and still carry more. H, B, C, N and O were made to travel only as interstitials. Guests weren't tried inside the liner or cap. This sort missed its lab check, of activation energies along wires' interfaces. Differences between liners or caps were off by 0.39 eV, or 128% of their measured size. Real liners and caps are often amorphous, and ours are crystals."], "members": [{"member": "coincidence interface of Rh(111) with N-terminated TiN(111)", "r²SCAN": -1.24, "PBEsol": -1.44, "RPBE": -1.2}, {"member": "coincidence interface of Rh(111) with Si-terminated 3C-SiC(111)", "r²SCAN": -0.11, "PBEsol": -0.12, "RPBE": -0.11}, {"member": "coincidence interface of Rh(111) with Ta-terminated WC-type TaN(0001)", "r²SCAN": 0.19, "PBEsol": 0.13, "RPBE": 0.15}, {"member": "coincidence interface of Rh(111) with Ti-terminated TiN(111)", "note": "For Ti in place of Rh, with one Rh vacancy, at the interface: the host can rebuild around it into a structure that is 0.62 eV lower in r²SCAN, at the relaxations' settings. That was set aside, so its forms here are only metastable, and a route through rebuilt ones might have a lower top.", "r²SCAN": 0.18, "PBEsol": 0.11, "RPBE": 0.13}, {"member": "coincidence interface of Rh(111) with β-Si3N4(0001)", "r²SCAN": -0.51, "PBEsol": -0.5, "RPBE": -0.52}], "agreement": {"margin": 0.05, "all methods": {"on_each_member's_sign": {"agree": 5, "disagree": 0}, "on_each_pair's_order": {"agree": 9, "disagree": 0, "too_close_to_tell": 1}}, "PBEsol against r²SCAN": {"on_each_member's_sign": {"agree": 5, "disagree": 0}, "on_each_pair's_order": {"agree": 9, "disagree": 0, "too_close_to_tell": 1}, "mean_difference": -0.066, "mean_absolute_difference_as_percent_of_the_mean_size": 15.7, "mean_absolute_difference_in_changes_between_members_as_percent_of_their_mean_size": 13.5}, "RPBE against r²SCAN": {"on_each_member's_sign": {"agree": 5, "disagree": 0}, "on_each_pair's_order": {"agree": 9, "disagree": 0, "too_close_to_tell": 1}, "mean_difference": -0.012, "mean_absolute_difference_as_percent_of_the_mean_size": 6.3, "mean_absolute_difference_in_changes_between_members_as_percent_of_their_mean_size": 6.2}}}, {"quantity": "activation energy in the easiest direction less the perfect crystal's, in eV", "methods_and_checks": ["r²SCAN forms and saddles in the DFT code, from a learned potential's search, with the other methods as single points on those structures, scaled to their own lattices. They're at 0 K, with one defect in a small periodic cell. Each activation energy counts from the lowest state in its own cell, so an interface that binds the mover can have a higher one than the crystal and still carry more. H, B, C, N and O were made to travel only as interstitials. Guests weren't tried inside the liner or cap. This sort missed its lab check, of activation energies along wires' interfaces. Differences between liners or caps were off by 0.39 eV, or 128% of their measured size. Real liners and caps are often amorphous, and ours are crystals."], "members": [{"member": "coincidence interface of Rh(111) with N-terminated TiN(111)", "r²SCAN": -1.35, "PBEsol": -1.09, "RPBE": -1.35}, {"member": "coincidence interface of Rh(111) with Si-terminated 3C-SiC(111)", "r²SCAN": -0.53, "PBEsol": -0.62, "RPBE": -0.49}, {"member": "coincidence interface of Rh(111) with Ta-terminated WC-type TaN(0001)", "r²SCAN": -0.66, "PBEsol": -0.73, "RPBE": -0.62}, {"member": "coincidence interface of Rh(111) with Ti-terminated TiN(111)", "note": "For Ti in place of Rh, with one Rh vacancy, at the interface: the host can rebuild around it into a structure that is 0.62 eV lower in r²SCAN, at the relaxations' settings. That was set aside, so its forms here are only metastable, and a route through rebuilt ones might have a lower top.", "r²SCAN": -0.39, "PBEsol": -0.54, "RPBE": -0.39}, {"member": "coincidence interface of Rh(111) with β-Si3N4(0001)", "r²SCAN": -0.92, "PBEsol": -1.33, "RPBE": -0.85}], "agreement": {"margin": 0.05, "all methods": {"on_each_member's_sign": {"agree": 5, "disagree": 0}, "on_each_pair's_order": {"agree": 9, "disagree": 1}}, "PBEsol against r²SCAN": {"on_each_member's_sign": {"agree": 5, "disagree": 0}, "on_each_pair's_order": {"agree": 9, "disagree": 1}, "mean_difference": -0.092, "mean_absolute_difference_as_percent_of_the_mean_size": 25.5, "mean_absolute_difference_in_changes_between_members_as_percent_of_their_mean_size": 61.5}, "RPBE against r²SCAN": {"on_each_member's_sign": {"agree": 5, "disagree": 0}, "on_each_pair's_order": {"agree": 10, "disagree": 0}, "mean_difference": 0.03, "mean_absolute_difference_as_percent_of_the_mean_size": 3.9, "mean_absolute_difference_in_changes_between_members_as_percent_of_their_mean_size": 7.8}}}, {"quantity": "activation energy of that mover's dilute flux in the easiest direction less the perfect crystal's, in eV (with the segregation energy counted)", "methods_and_checks": ["r²SCAN forms and saddles in the DFT code, from a learned potential's search, with the other methods as single points on those structures, scaled to their own lattices. They're at 0 K, with one defect in a small periodic cell. Each activation energy counts from the lowest state in its own cell, so an interface that binds the mover can have a higher one than the crystal and still carry more. H, B, C, N and O were made to travel only as interstitials. Guests weren't tried inside the liner or cap. This sort missed its lab check, of activation energies along wires' interfaces. Differences between liners or caps were off by 0.39 eV, or 128% of their measured size. Real liners and caps are often amorphous, and ours are crystals."], "members": [{"member": "coincidence interface of Rh(111) with N-terminated TiN(111)", "r²SCAN": -2.59, "PBEsol": -2.54, "RPBE": -2.55}, {"member": "coincidence interface of Rh(111) with Si-terminated 3C-SiC(111)", "r²SCAN": -0.64, "PBEsol": -0.74, "RPBE": -0.6}, {"member": "coincidence interface of Rh(111) with Ta-terminated WC-type TaN(0001)", "r²SCAN": -0.47, "PBEsol": -0.6, "RPBE": -0.48}, {"member": "coincidence interface of Rh(111) with Ti-terminated TiN(111)", "note": "For Ti in place of Rh, with one Rh vacancy, at the interface: the host can rebuild around it into a structure that is 0.62 eV lower in r²SCAN, at the relaxations' settings. That was set aside, so its forms here are only metastable, and a route through rebuilt ones might have a lower top.", "r²SCAN": -0.21, "PBEsol": -0.43, "RPBE": -0.26}, {"member": "coincidence interface of Rh(111) with β-Si3N4(0001)", "r²SCAN": -1.43, "PBEsol": -1.83, "RPBE": -1.38}], "agreement": {"margin": 0.05, "all methods": {"on_each_member's_sign": {"agree": 5, "disagree": 0}, "on_each_pair's_order": {"agree": 10, "disagree": 0}}, "PBEsol against r²SCAN": {"on_each_member's_sign": {"agree": 5, "disagree": 0}, "on_each_pair's_order": {"agree": 10, "disagree": 0}, "mean_difference": -0.16, "mean_absolute_difference_as_percent_of_the_mean_size": 16.9, "mean_absolute_difference_in_changes_between_members_as_percent_of_their_mean_size": 17.8}, "RPBE against r²SCAN": {"on_each_member's_sign": {"agree": 5, "disagree": 0}, "on_each_pair's_order": {"agree": 10, "disagree": 0}, "mean_difference": 0.014, "mean_absolute_difference_as_percent_of_the_mean_size": 3.6, "mean_absolute_difference_in_changes_between_members_as_percent_of_their_mean_size": 4.4}}}]}